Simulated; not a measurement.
{"reaction": "CrO2Cl2 + SiF2 → CrO2(SiClF2)Cl", "what": "Insertion in the gas: SiF2 inserts into the Cr–Cl bond.", "about": "One reaction of two uncharged molecules in the gas. The first is a precursor for atomic layer or chemical vapour deposition, a fragment of one or the product of its earlier exchanges, and the other a co-reactant, etchant, by-product or radical that it may meet. Such reactions run where doses overlap, and are only analogues of those on a surface. The reaction was listed by rule, so the same pair may react faster in another way, and its molecules may never have been made. Each is taken as a monomer, though some, such as BH3 and many of Al's, dimerise. Formulas show which atoms are joined, and no multiple bonds.", "method": {"program": "PySCF 2.15.1, in Gaussian basis sets with density fitting. Elements beyond Kr have scalar-relativistic core potentials, and lighter ones no relativity.", "search": "The learned potential OrbMol-v2 searched each molecule's shapes, conformers and spins. It sought the path from random guesses with the bonds half made, and by drawing the free molecules together, and followed each saddle down on both sides. Isomers of one complex are taken to interconvert freely.", "structures": "The lowest few forms of each molecule and the lowest path's saddles were relaxed in ωB97X-D3(BJ), in def2-TZVP with def2-SVP on C and H. So were that path's intermediates, and the reactants' complex and the deepest one where the potential binds them by over 34 kJ/mol, in one whole spin. That functional also gave the harmonic vibrations (by finite differences), the dipoles, the Mayer bond orders and the Hirshfeld charges, whose free atoms are spherical, spin-restricted Hartree–Fock ones.", "energies": "Single points on those structures in def2-TZVPD, with no counterpoise correction. ωB97M-V is the main method, and each molecule has the spin that is lowest in it. Open shells are unrestricted, and so is a singlet saddle, pair's complex or molecule with a partly filled d shell, where ωB97X-D3(BJ) finds that lower. Those states were tested for stability only in that functional, from which the others start. The d⁰ molecules of Cr, Ru and Os were tested too, unless a doubt says otherwise, but are taken as open shells only where all four functionals prefer that by 8 kJ/mol or more, since exact exchange favours it. Other singlet molecules are restricted and untested. r²SCAN has no exact exchange, and usually puts barriers too low. Spin–orbit coupling is left out, but for the levels of free O, OH and halogen atoms, which are from separate first-order PBE0 runs in our DFT code.", "CCSD(T)": "On restricted Hartree–Fock orbitals with a frozen core, in def2-TZVPP, plus MP2's change on going to def2-QZVPP. It isn't extrapolated to a complete basis. Transition metals' outer s and p shells, and the d shells of Ga to Br and In to I, are correlated in these valence bases with no counterpoise correction, which overbinds their saddles and complexes (by up to 26 kJ/mol, or 39%, in a few tests in MP2).", "thermal_terms": "Ideal gases at 1 bar, of rigid rotors with unscaled harmonic vibrations, each in one conformer. The entropy of modes under about 100 cm⁻¹ is damped by Grimme's formula. All the methods share these terms.", "rates": "Transition-state theory from the free reactants over each saddle, with Eckart's tunnelling. That is in series with their meeting, as hard spheres 5 Å across, and with the products' parting, by detailed balance with such a meeting (or for a single product, with its falling apart at kT/h). They're forward rates, in the limit of high pressure, with any complex in a steady state. An error of 10 kJ/mol changes one eightfold at 300 °C. The shared entropies' error can be tenfold too, and isn't in the spread."}, "known_errors": ["Against measurements on small molecules, ωB97M-V missed three of our five marks. Its reaction enthalpies are off by 7 kJ/mol on average (8%) in 27 cases with no transition metal, which passed, and by 20 (24%) in 14 with one, which missed. Its 16 rates of abstraction are off threefold on average, which passed. Its 12 other rates are off twentyfold, and their changes between like cases by 106%, which missed. The worst are its only two of transition metals: Ti(NMe2)4 with NH3 is ten million times too slow, for no known reason, and Fe(CO)4 with H2, which changes spin, 20,000 times too fast. Its 20 activation energies are off by 7 kJ/mol (42%), which missed. In that order CCSD(T), which lacks that Ti case, is off by 6%, 16%, elevenfold, eightfold and 21%. Four more cases have no calculated rate. Nearly all the rates are of silanes and germanes, and none is of Mo, W, Ru, Rh or Ir, nor of an exchange between centres, a silylation, an addition to an oxo or a transfer of O.", "In 47 random cases with a rate, most of them small, a separate search from other random starts gave one over ten times higher in 1 (2%), by 300,000 times, and over ten times lower in 2.", "DFT refines only the potential's lowest saddle for a stage, unless that fails. "], "molecules": {"CrO2Cl2": {"spin": "singlet", "reacting_bonds": ["Cr–Cl 2.11 Å, order 1.05"], "charges_e": ["Cr +0.70"], "dipole_D": 0.34, "symmetry_number": 2}, "SiF2": {"spin": "singlet", "dipole_D": 1.09, "symmetry_number": 2}, "CrO2(SiClF2)Cl": {"spin": "singlet", "reacting_bonds": ["Cr–Si 2.36 Å, order 0.80", "Si–Cl 2.01 Å, order 1.26"], "charges_e": ["Cr +0.60", "Si +0.41"], "dipole_D": 1.21, "symmetry_number": 1}}, "the_parted_bond_in_the_product": "Cr–Cl 3.58 Å, order 0.04", "reaction_enthalpy_at_298_K_kJ_mol": {"ωB97M-V": -182.1, "PW6B95-D3(BJ)": -173.7, "PBE0-D3(BJ)": -182.6, "r²SCAN-D4": -168.3, "CCSD(T)": -181.9, "range": "14.3 kJ/mol, 8% of their mean size", "signs": "agree"}, "of_which_zero_point_kJ_mol": 6.0, "reaction_entropy_at_298_K_J_mol_K": -150.4, "ωB97M-V_reaction_free_energy_at_1_bar_kJ_mol": {"100 °C": -125.0, "200 °C": -108.7, "300 °C": -92.5, "400 °C": -76.3}, "paths": [{"whole_spin": "singlet", "tries": 192, "path": "The lowest found. A lower one may exist.", "stages": [{"saddle_between": "the reactants' complex and the product, by descents in DFT", "imaginary_mode_cm-1": "123i", "enthalpy_over_the_free_reactants_at_298_K_kJ_mol": {"ωB97M-V": 16.4, "PW6B95-D3(BJ)": 7.7, "PBE0-D3(BJ)": 3.7, "r²SCAN-D4": 2.5, "CCSD(T)": 14.3, "range": "13.9 kJ/mol, 156% of their mean size", "signs": "agree"}, "of_which_zero_point_kJ_mol": 2.5, "entropy_at_298_K_J_mol_K": -153.5, "parting": ["Cr–Cl 2.17 Å, order 0.91"], "forming": ["Cr–Si 3.02 Å, order 0.28", "Si–Cl 2.78 Å, order 0.21"], "charge_on_the_first_reactants_atoms_e": 0.06, "structure_Å": "Cr 0.00 0.00 0.00; Cl -0.26 -0.31 2.08; Cl 1.73 1.09 -0.74; O -1.13 0.96 -0.36; O -0.22 -1.29 -0.79; F 3.69 -0.37 1.46; Si 2.73 -1.19 0.48; F 3.72 -1.53 -0.73"}]}], "rates": {"°C": [100, 200, 300, 400], "log10_rate_constant_cm3_per_molecule_and_s": {"ωB97M-V": [-16.8, -16.3, -15.9, -15.6], "PW6B95-D3(BJ)": [-15.6, -15.3, -15.1, -14.9], "PBE0-D3(BJ)": [-15.1, -14.9, -14.7, -14.6], "r²SCAN-D4": [-14.9, -14.7, -14.6, -14.5], "CCSD(T)": [-16.5, -16.0, -15.7, -15.4], "range": [1.9, 1.6, 1.3, 1.1]}, "ωB97M-V_log10_chance_per_collision": [-7.4, -6.8, -6.5, -6.2], "ωB97M-V_limited_at_300_°C_by": "a saddle", "ωB97M-V_tunnelling_factor_at_the_highest_saddle": [1.0, 1.0, 1.0, 1.0]}, "doubts": ["A single product has to lose its energy in collisions, so at a reactor's low pressure the rate can be far lower, or the product may fall apart in another way.", "Some of these results are doubtful; see the notes after them."], "notes_on_the_results": {"doubts": ["In ωB97X-D3(BJ) CrO2(SiClF2)Cl has a singlet form at least 238 kJ/mol lower, in which a new Si–O bond has formed, so it may not last."]}, "run_times": ["search over shapes, conformers and spins, with the learned potential OrbMol-v2, 3 runs (3 to 8 atoms): 10 to 26 s each on 4 vCPUs (AMD EPYC).", "ωB97X-D3(BJ) relaxations and vibrations, and single points in four functionals, in PySCF, 4 runs (5 to 8 atoms): 191 to 6,768 s each on 8 vCPUs (AMD EPYC, Intel Xeon).", "ωB97X-D3(BJ) relaxations and vibrations, and single points in four functionals, in PySCF (3 atoms): 40 s on 4 vCPUs (AMD EPYC).", "search for a reaction's path, with the learned potential OrbMol-v2, 2 runs (8 atoms): 141 to 279 s each on 16 vCPUs (AMD EPYC).", "ωB97X-D3(BJ) saddle search and vibrations, and single points in four functionals, in PySCF (8 atoms): 2,648 s on 8 vCPUs (AMD EPYC).", "CCSD(T) in a triple-zeta basis, and MP2 in that and a quadruple-zeta one, in PySCF, 2 runs (8 atoms): 1,431 to 1,586 s each on 16 vCPUs (AMD EPYC, Intel Xeon).", "CCSD(T) in a triple-zeta basis, and MP2 in that and a quadruple-zeta one, in PySCF (5 atoms): 278 s on 8 vCPUs (AMD EPYC).", "CCSD(T) in a triple-zeta basis, and MP2 in that and a quadruple-zeta one, in PySCF (3 atoms): 43 s on 4 vCPUs (AMD EPYC)."]}